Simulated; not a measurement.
{"series": "The wires of IrSi (MnP type) along [010]", "what_changes": "the diameter, and with it the cross-section's shape and any surplus element", "about": "These values are gathered from the members' own records, and the series may have further members that aren't given here. A pair of members is compared in the methods that have both. The methods disagree on it if two put it in opposite orders, each by more than any stated margin, and it's otherwise too close to tell if one is within that margin. Signs are counted likewise. A percentage is null where the mean size is within the margin. Agreement between methods doesn't show that they're right.", "quantities": [{"quantity": "the ballistic conductance per area along [010], in 1/(fΩ m²)", "methods_and_checks": ["Plane-wave DFT in VASP, for perfect, free-standing cuts through the crystal, relaxed in r²SCAN in their shortest repeat, and scaled to each other method's lattice. PBEsol+SOC has spin–orbit coupling. Sizes are nominal. The ballistic conductance counts the open channels at 300 K, and isn't a resistivity. It hasn't been checked against measurements."], "members": [{"member": "0.47 nm, of Ir2Si2", "note": "In r²SCAN the conductance changes by over half within 0.1 eV of the chemical potential, so a small error in the levels would move it much. In r²SCAN the chemical potential is over 0.05 eV from the self-consistent run's Fermi level, so that run's k-points or smearing may be too coarse, and the work function may be as far off.", "r²SCAN": 0.569, "PBEsol": 0.658, "RPBE": 0.615, "PBEsol+SOC": 0.767}, {"member": "0.58 nm, of Ir3Si3", "note": "It has moments in r²SCAN, unlike the bulk in these runs. r²SCAN tends to overestimate a metal's moments, so they may be too large or spurious. Its moments gain only 15 meV, on few k-points, and weren't checked on denser ones, which removed some such gains in other wires. PBEsol's state has some spin, which PBEsol+SOC leaves out, so their difference needn't have the size, or even the sign, of spin–orbit coupling's own effect.", "r²SCAN": 0.552, "PBEsol": 0.642, "RPBE": 0.555, "PBEsol+SOC": 0.78}, {"member": "0.74 nm, of Ir5Si5", "note": "It has moments in r²SCAN, unlike the bulk in these runs. r²SCAN tends to overestimate a metal's moments, so they may be too large or spurious. The methods differ by over half on the largest moment, which is part of their spread. Its moments gain only 4 meV, on few k-points, and weren't checked on denser ones, which removed some such gains in other wires.", "r²SCAN": 0.528, "PBEsol": 0.7, "RPBE": 0.684, "PBEsol+SOC": 0.615}, {"member": "1.05 nm, of Ir10Si10", "note": "It has moments in r²SCAN, unlike the bulk in these runs. r²SCAN tends to overestimate a metal's moments, so they may be too large or spurious. The methods differ by over half on the largest moment, which is part of their spread. Its moments gain only 3 meV, on few k-points, and weren't checked on denser ones, which removed some such gains in other wires.", "r²SCAN": 0.471, "PBEsol": 0.49, "RPBE": 0.47, "PBEsol+SOC": 0.435}, {"member": "1.33 nm, of Ir16Si16", "r²SCAN": 0.632, "PBEsol": 0.643, "RPBE": 0.611, "PBEsol+SOC": 0.607}], "agreement": {"margin": 0.02, "all methods": {"on_each_member's_sign": {"agree": 5, "disagree": 0}, "on_each_pair's_order": {"agree": 4, "disagree": 5, "too_close_to_tell": 1}}, "PBEsol against r²SCAN": {"on_each_member's_sign": {"agree": 5, "disagree": 0}, "on_each_pair's_order": {"agree": 4, "disagree": 3, "too_close_to_tell": 3}, "mean_difference": 0.0762, "mean_absolute_difference_as_percent_of_the_mean_size": 13.8, "mean_absolute_difference_in_changes_between_members_as_percent_of_their_mean_size": 108.3}, "RPBE against r²SCAN": {"on_each_member's_sign": {"agree": 5, "disagree": 0}, "on_each_pair's_order": {"agree": 5, "disagree": 3, "too_close_to_tell": 2}, "mean_difference": 0.0366, "mean_absolute_difference_as_percent_of_the_mean_size": 8.2, "mean_absolute_difference_in_changes_between_members_as_percent_of_their_mean_size": 110.5}, "PBEsol+SOC against r²SCAN": {"on_each_member's_sign": {"agree": 5, "disagree": 0}, "on_each_pair's_order": {"agree": 6, "disagree": 2, "too_close_to_tell": 2}, "mean_difference": 0.0904, "mean_absolute_difference_as_percent_of_the_mean_size": 20.9, "mean_absolute_difference_in_changes_between_members_as_percent_of_their_mean_size": 206.9}}}, {"quantity": "the excess energy over the bulk and any surplus element, for the nominal surface, in J/m²", "methods_and_checks": ["Plane-wave DFT in VASP, for perfect, free-standing cuts through the crystal, relaxed in r²SCAN in their shortest repeat, and scaled to each other method's lattice. PBEsol+SOC has spin–orbit coupling. Sizes are nominal. The ballistic conductance counts the open channels at 300 K, and isn't a resistivity. It hasn't been checked against measurements."], "members": [{"member": "0.47 nm, of Ir2Si2", "note": "In r²SCAN the conductance changes by over half within 0.1 eV of the chemical potential, so a small error in the levels would move it much. In r²SCAN the chemical potential is over 0.05 eV from the self-consistent run's Fermi level, so that run's k-points or smearing may be too coarse, and the work function may be as far off.", "r²SCAN": 2.28, "PBEsol": 2.44, "RPBE": 1.83}, {"member": "0.58 nm, of Ir3Si3", "note": "It has moments in r²SCAN, unlike the bulk in these runs. r²SCAN tends to overestimate a metal's moments, so they may be too large or spurious. Its moments gain only 15 meV, on few k-points, and weren't checked on denser ones, which removed some such gains in other wires. PBEsol's state has some spin, which PBEsol+SOC leaves out, so their difference needn't have the size, or even the sign, of spin–orbit coupling's own effect.", "r²SCAN": 2.27, "PBEsol": 2.42, "RPBE": 1.83}, {"member": "0.74 nm, of Ir5Si5", "note": "It has moments in r²SCAN, unlike the bulk in these runs. r²SCAN tends to overestimate a metal's moments, so they may be too large or spurious. The methods differ by over half on the largest moment, which is part of their spread. Its moments gain only 4 meV, on few k-points, and weren't checked on denser ones, which removed some such gains in other wires.", "r²SCAN": 2.63, "PBEsol": 2.75, "RPBE": 2.17}, {"member": "1.05 nm, of Ir10Si10", "note": "It has moments in r²SCAN, unlike the bulk in these runs. r²SCAN tends to overestimate a metal's moments, so they may be too large or spurious. The methods differ by over half on the largest moment, which is part of their spread. Its moments gain only 3 meV, on few k-points, and weren't checked on denser ones, which removed some such gains in other wires.", "r²SCAN": 2.62, "PBEsol": 2.73, "RPBE": 2.16}, {"member": "1.33 nm, of Ir16Si16", "r²SCAN": 2.47, "PBEsol": 2.6, "RPBE": 2.03}], "agreement": {"margin": 0.03, "all methods": {"on_each_member's_sign": {"agree": 5, "disagree": 0}, "on_each_pair's_order": {"agree": 8, "disagree": 0, "too_close_to_tell": 2}}, "PBEsol against r²SCAN": {"on_each_member's_sign": {"agree": 5, "disagree": 0}, "on_each_pair's_order": {"agree": 8, "disagree": 0, "too_close_to_tell": 2}, "mean_difference": 0.134, "mean_absolute_difference_as_percent_of_the_mean_size": 5.5, "mean_absolute_difference_in_changes_between_members_as_percent_of_their_mean_size": 12.3}, "RPBE against r²SCAN": {"on_each_member's_sign": {"agree": 5, "disagree": 0}, "on_each_pair's_order": {"agree": 8, "disagree": 0, "too_close_to_tell": 2}, "mean_difference": -0.45, "mean_absolute_difference_as_percent_of_the_mean_size": 18.3, "mean_absolute_difference_in_changes_between_members_as_percent_of_their_mean_size": 5.7}}}]}